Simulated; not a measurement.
{"material": "R-3m RbSmO₂(0001) on Fm-3m NaBr(100)", "family": "junctions of semiconductors and insulators", "design": {"substrate": "NaBr", "film": "RbSmO2", "fit": 1}, "method": "One abrupt interface between two stoichiometric slabs in vacuum, at 0 K, with the film strained to the substrate. Indices are on the axes of each space group's standard setting. Each crystal was relaxed beforehand in r²SCAN+rVV10 in VASP. The learned potential PET-MAD ranked its faces and endings, and with D3 chose the arrangement, and but for magnetic metals and some other magnets set the film's thinning and inner displacements and each slab's far face, which DFT holds as they are. r²SCAN+rVV10 in our DFT code (PAW, 480 eV, dipole correction) relaxed up to 6 Å on each side of the interface, and the same atoms of each slab alone, for up to three pairs of endings. The values are those of the pair with the highest work of separation less the cost of its two cuts, which is the potential's less what the bare slabs gain in DFT. Band edges are those of the unstrained bulk crystals in HSE06, plus any spin–orbit shift from r²SCAN in VASP, lined up by the atoms' potentials in each slab's middle, and followed to the interface along any field there.", "check_against_measurements": {"summary": "The valence offsets were compared with published measurements on 103 pairs, whatever face was measured, and the conduction offsets on 40, many of them derived from measured gaps. They were 0.91 and 0.93 eV off (root mean square). Half of the valence offsets were within 0.38 eV, but 19 missed by over 1 eV, and the worst by 3.9 eV. Sorted afterwards, those with a face that is said to be made neutral by a partly filled plane, or with a warning of a field, did no better than predicting no change, and those with a gap of over 6 eV were about 1.2 eV off. The work and the dipole are unchecked. About a fifth of the library was added after this comparison: most of its magnets, ordered alloys and semimetals, every crystal of over 24 atoms, and those with Pr, Nd or a noble gas.", "properties": {"valence offset": {"bar": "missed, with a mean error in a change of 0.92 eV, against a bar of 0.35 and 1.76 for predicting no change", "least_change_taken_as_resolved": "0.95 eV"}, "conduction offset": {"bar": "missed, with a mean error in a change of 0.70 eV, against a bar of 0.35 and 1.42 for predicting no change", "least_change_taken_as_resolved": "0.95 eV"}}}, "known_limit": "Where our DFT code holds a lanthanide's 4f shell in the core, it uses pslibrary's PAW files with an added f projector. That projector was set by agreement with VASP, so a repeat in VASP isn't wholly independent. Our DFT code often warns that a k-mesh, which is shifted off Γ, lacks the crystal's symmetry. For 107 bulk crystals with that warning, the HSE06 gaps were within 0.1 eV of VASP's. Its effect on the slabs is untested.", "warnings": ["The 4f electrons of Sm are held in the core, as for a trivalent atom, by pslibrary's PAW files with an added f projector that was set by agreement with VASP.", "Nothing tests how far the two crystals would react in time, or whether this interface could be grown. Other faces, endings or oxygen contents can give very different values."], "caution": "Some of these results are doubtful; see the notes after them.", "substrate": {"formula": "NaBr", "space_group": "Fm-3m", "lattice_lengths_A": [5.89, 5.89, 5.89], "face": "(100)", "cells_in_the_ending": 1, "outer_planes_before_relaxing": "NaBr, NaBr at 2.9 Å", "on_the_relaxed_bare_face": "each element's outermost atom lies at a depth of 0.0 Å for Br and 0.1 Å for Na", "hse06_gap_eV": 5.34, "r2scan_rvv10_gap_without_spin_orbit_coupling_eV": 5.01, "spin_orbit_coupling_included": true, "bare_ionisation_energy_eV": 6.89, "bare_electron_affinity_eV": 1.55}, "film": {"formula": "RbSmO2", "space_group": "R-3m", "lattice_lengths_A": [3.572, 3.572, 19.51], "face": "(0001)", "cells_in_the_ending": 2, "outer_planes_before_relaxing": "Rb, O₂ at 2.1 Å", "on_the_relaxed_bare_face": "each element's outermost atom lies at a depth of 0.0 Å for Rb, 1.7 Å for O and 2.9 Å for Sm", "note": "The lattice lengths are the unstrained crystal's, and the bare levels the strained film's.", "hse06_gap_eV": 4.88, "r2scan_rvv10_gap_without_spin_orbit_coupling_eV": 3.89, "spin_orbit_coupling_included": true, "bare_ionisation_energy_eV": 2.16, "bare_electron_affinity_eV": -2.72}, "fit": "10 cells of RbSmO₂(0001) on 6 of NaBr(100), with [1-540] along [01-3], in 104.1 Å² and 204 atoms; the film is strained by −1.1% and −4.8% in the plane and +1.3% along its normal", "values": {"valence_offset_eV": 4.46, "conduction_offset_eV": 4.0, "work_of_separation_J_per_m2": 0.12, "shortest_distance_across_A": 3.82, "interface_dipole_eV": -0.27, "alignment": "staggered (type II), with the lower conduction edge in NaBr and the higher valence edge in RbSmO₂"}, "standard_errors": {}, "definitions": {"valence_offset_eV": "The film's valence edge less the substrate's.", "conduction_offset_eV": "The film's conduction edge less the substrate's.", "work_of_separation_J_per_m2": "The energy to part the interface into two relaxed slabs, with the film still strained.", "shortest_distance_across_A": "The shortest distance between an atom of the substrate and one of the film.", "interface_dipole_eV": "How far joining raises the film's levels against the substrate's, from where a common vacuum level puts them."}, "search": ["the learned potential PET-MAD, with D3's dispersion, relaxed 32 placings, and has a work of separation of 0.35 J/m² for this one", "NaBr ends, before relaxing and in one cell of its face, in NaBr, NaBr at 2.9 Å", "RbSmO₂(0001) is made neutral by a partly filled outer plane, and ends, before relaxing and in 2 cells of its face, in Rb, O₂ at 2.1 Å", "the potential has no spin, and was given Y in place of Sm"], "other_endings": [], "bonding": "shortest distance across 3.82 Å (Rb–Br, the film's atom first); contacts within 1.17 times their covalent radii and 0.7 Å of both atoms' shortest: Rb–Br 1.9 per nm² at 3.82–3.86 Å, Rb–Na 4.8 per nm² at 4.00–4.42 Å", "structure": {"cell_A": [[4.165, 8.33, 0.0], [-8.33, 8.33, 0.0], [0.0, 0.0, 53.76]], "symbols": "Na Br Na Br Na Br Na Br Na Br Na Br Na Br Na Br Na Br Na Br Na Br Na Br Na Br Na Br Na Br Na Br Na Br Na Br Na Br Na Br Na Br Na Br Na Br Na Br Na Br Na Br Na Br Na Br Na Br Na Br Na Br Na Br Na Br Na Br Na Br Na Br Na Br Na Br Na Br Na Br Na Br Na Br Rb O O Sm Sm O O Rb Rb O O Sm Sm O O Rb Rb O O Sm Sm O O Rb Rb O O Sm Sm O O Rb Rb O O Sm Sm O O Rb Rb O O Sm Sm O O Rb Rb O O Sm Sm O O Rb Rb O O Sm Sm O O Rb Rb O O Sm Sm O O Rb Rb O O Sm Sm O O Rb Rb O O Sm Sm O O Rb Rb O O Sm Sm O O Rb Rb O O Sm Sm O O Rb Rb O O Sm Sm O O Rb Rb O O Sm Sm O O Rb", "substrate_atoms": 84, "positions_from_the_learned_potential_A": [[0.0, 12.49, 6.68], [-2.08, 6.24, 6.55], [-2.07, 6.25, 9.54], [-0.0, 12.49, 9.57], [-4.16, 4.16, 12.51], [-2.08, 6.25, 12.51], [-2.08, 6.25, 15.45], [-4.16, 4.16, 15.45], [-4.16, 4.16, 18.4], [-2.08, 6.25, 18.4], [-2.1, 6.23, 21.24], [-0.01, 12.48, 21.42], [-0.07, 12.46, 24.21], [-2.15, 6.21, 24.67], [-4.16, 8.33, 6.68], [-2.08, 10.41, 6.55], [-2.07, 10.41, 9.54], [-4.17, 8.33, 9.57], [-4.16, 8.33, 12.51], [-2.08, 10.41, 12.51], [-2.08, 10.41, 15.45], [-4.16, 8.33, 15.45], [-4.16, 8.33, 18.4], [-2.08, 10.41, 18.4], [-2.1, 10.41, 21.25], [-4.17, 8.32, 21.39], [-4.21, 8.3, 24.15], [-2.17, 10.38, 24.61], [-4.16, 12.49, 6.68], [-2.08, 14.57, 6.55], [-6.24, 6.25, 9.54], [-4.17, 12.49, 9.57], [-4.16, 12.49, 12.51], [-6.25, 6.25, 12.51], [-2.08, 14.58, 15.45], [-4.16, 12.49, 15.45], [-4.16, 12.49, 18.4], [-2.08, 14.58, 18.4], [-2.09, 14.58, 21.26], [-4.17, 12.5, 21.38], [-4.17, 12.51, 24.13], [-2.11, 14.58, 24.48], [-4.16, 16.66, 6.68], [-6.25, 10.41, 6.55], [-6.24, 10.41, 9.54], [-4.17, 16.66, 9.57], [0.0, 0.0, 12.51], [-6.25, 10.41, 12.51], [-6.25, 10.41, 15.45], [0.0, 0.0, 15.45], [0.0, 0.0, 18.4], [-6.25, 10.41, 18.4], [-6.25, 10.42, 21.25], [-0.01, 0.01, 21.39], [-8.31, 8.37, 24.16], [-6.24, 10.45, 24.51], [0.0, 4.16, 6.68], [2.08, 6.24, 6.55], [2.09, 6.25, 9.54], [-0.0, 4.16, 9.57], [-0.0, 4.16, 12.51], [2.08, 6.25, 12.51], [2.08, 6.25, 15.45], [-0.0, 4.16, 15.45], [-0.0, 4.16, 18.4], [2.08, 6.25, 18.4], [2.08, 6.25, 21.26], [-0.01, 4.17, 21.43], [0.01, 4.19, 24.21], [2.1, 6.29, 24.54], [0.0, 8.33, 6.68], [2.08, 10.41, 6.55], [-2.07, 2.08, 9.54], [-0.0, 8.33, 9.57], [-0.0, 8.33, 12.51], [-2.08, 2.08, 12.51], [2.08, 10.41, 15.45], [-0.0, 8.33, 15.45], [0.0, 8.33, 18.4], [2.08, 10.41, 18.4], [2.07, 10.41, 21.25], [-0.02, 8.32, 21.44], [-0.06, 8.32, 24.25], [2.06, 10.42, 24.59], [1.96, 9.39, 47.21], [0.22, 8.88, 45.28], [-1.57, 3.01, 45.38], [-0.08, 1.64, 44.29], [0.72, 10.8, 44.14], [2.16, 9.42, 43.02], [0.43, 3.57, 43.07], [-1.46, 3.0, 40.97], [0.21, 8.84, 40.97], [0.76, 10.78, 38.89], [-0.07, 1.62, 38.89], [0.49, 3.56, 37.68], [2.15, 9.39, 37.68], [-1.46, 3.0, 36.47], [0.21, 8.83, 36.47], [-0.07, 1.62, 34.39], [0.76, 10.78, 34.39], [2.15, 9.36, 32.39], [-1.12, 10.2, 32.33], [0.22, 8.8, 31.09], [-1.42, 2.98, 31.24], [-0.08, 1.56, 30.12], [0.88, 10.77, 30.02], [2.34, 9.39, 28.15], [2.8, 6.06, 47.21], [1.05, 5.55, 45.28], [3.43, 8.01, 45.38], [-3.42, 14.97, 44.29], [1.56, 7.46, 44.14], [2.99, 6.08, 43.02], [-7.07, 8.57, 43.07], [3.54, 8.0, 40.97], [1.04, 5.5, 40.97], [1.6, 7.45, 38.89], [-3.4, 14.95, 38.89], [-7.01, 8.56, 37.68], [2.99, 6.06, 37.68], [3.54, 8.0, 36.47], [1.04, 5.5, 36.47], [-3.4, 14.94, 34.39], [1.6, 7.45, 34.39], [2.98, 6.02, 32.39], [-0.28, 6.87, 32.34], [1.05, 5.47, 31.09], [3.58, 7.97, 31.24], [-3.42, 14.89, 30.12], [1.71, 7.43, 30.03], [-5.22, 14.37, 28.14], [-4.7, 11.06, 47.21], [-6.44, 10.55, 45.28], [-4.06, 13.01, 45.38], [-2.58, 11.64, 44.29], [-5.94, 12.46, 44.14], [-4.51, 11.08, 43.02], [-2.07, 13.56, 43.07], [-3.96, 13.0, 40.97], [-6.46, 10.5, 40.97], [-5.9, 12.45, 38.89], [-2.57, 11.61, 38.89], [-2.01, 13.56, 37.68], [-4.51, 11.06, 37.68], [-3.95, 13.0, 36.47], [-6.45, 10.5, 36.47], [-2.57, 11.61, 34.39], [-5.9, 12.44, 34.39], [-4.51, 11.02, 32.39], [0.55, 3.54, 32.34], [-6.44, 10.47, 31.07], [-3.91, 12.97, 31.24], [-2.58, 11.55, 30.12], [-5.79, 12.43, 30.02], [-4.28, 11.05, 28.11], [-3.87, 7.72, 47.21], [-5.61, 7.22, 45.28], [-3.23, 9.68, 45.38], [-1.75, 8.31, 44.29], [-5.11, 9.13, 44.14], [-3.67, 7.75, 43.02], [-1.24, 10.23, 43.07], [-3.12, 9.67, 40.97], [-5.62, 7.17, 40.97], [-5.07, 9.12, 38.89], [-1.74, 8.28, 38.89], [-1.18, 10.22, 37.68], [-3.68, 7.72, 37.68], [-3.12, 9.67, 36.47], [-5.62, 7.17, 36.47], [-1.73, 8.28, 34.39], [-5.07, 9.11, 34.39], [-3.68, 7.69, 32.39], [-6.95, 8.54, 32.33], [-5.61, 7.13, 31.08], [-3.08, 9.64, 31.24], [-1.74, 8.22, 30.13], [-4.95, 9.1, 30.01], [-3.47, 7.71, 28.14], [-3.03, 4.39, 47.21], [-0.61, 12.22, 45.28], [-2.4, 6.34, 45.38], [-0.92, 4.97, 44.29], [-4.28, 5.8, 44.14], [-2.84, 4.42, 43.02], [-0.41, 6.9, 43.07], [-2.29, 6.34, 40.97], [-0.62, 12.17, 40.97], [-4.24, 5.78, 38.89], [-0.9, 4.95, 38.89], [-0.35, 6.89, 37.68], [-2.85, 4.39, 37.68], [-2.29, 6.33, 36.47], [-0.62, 12.17, 36.47], [-0.9, 4.95, 34.39], [-4.23, 5.78, 34.39], [-2.85, 4.36, 32.39], [-1.95, 13.54, 32.33], [-0.61, 12.13, 31.07], [-2.25, 6.31, 31.24], [-0.91, 4.89, 30.13], [-4.12, 5.77, 30.02], [-2.62, 4.39, 28.13]], "relaxed_positions_A": [[0.0, 12.49, 6.68], [-2.08, 6.24, 6.55], [-2.07, 6.25, 9.54], [-0.0, 12.49, 9.57], [-4.16, 4.16, 12.51], [-2.08, 6.25, 12.51], [-2.08, 6.25, 15.45], [-4.16, 4.16, 15.45], [-4.16, 4.16, 18.4], [-2.08, 6.25, 18.4], [-2.09, 6.24, 21.43], [-0.01, 12.49, 21.37], [-0.07, 12.47, 24.3], [-2.13, 6.23, 24.46], [-4.16, 8.33, 6.68], [-2.08, 10.41, 6.55], [-2.07, 10.41, 9.54], [-4.17, 8.33, 9.57], [-4.16, 8.33, 12.51], [-2.08, 10.41, 12.51], [-2.08, 10.41, 15.45], [-4.16, 8.33, 15.45], [-4.16, 8.33, 18.4], [-2.08, 10.41, 18.4], [-2.09, 10.41, 21.41], [-4.18, 8.33, 21.34], [-4.21, 8.32, 24.23], [-2.14, 10.39, 24.41], [-4.16, 12.49, 6.68], [-2.08, 14.57, 6.55], [-6.24, 6.25, 9.54], [-4.17, 12.49, 9.57], [-4.16, 12.49, 12.51], [-6.25, 6.25, 12.51], [-2.08, 14.58, 15.45], [-4.16, 12.49, 15.45], [-4.16, 12.49, 18.4], [-2.08, 14.58, 18.4], [-2.1, 14.58, 21.39], [-4.18, 12.5, 21.33], [-4.17, 12.51, 24.22], [-2.11, 14.58, 24.36], [-4.16, 16.66, 6.68], [-6.25, 10.41, 6.55], [-6.24, 10.41, 9.54], [-4.17, 16.66, 9.57], [0.0, 0.0, 12.51], [-6.25, 10.41, 12.51], [-6.25, 10.41, 15.45], [0.0, 0.0, 15.45], [0.0, 0.0, 18.4], [-6.25, 10.41, 18.4], [-6.26, 10.42, 21.4], [-0.01, 0.01, 21.36], [-8.3, 8.36, 24.28], [-6.23, 10.44, 24.4], [0.0, 4.16, 6.68], [2.08, 6.24, 6.55], [2.09, 6.25, 9.54], [-0.0, 4.16, 9.57], [0.0, 4.16, 12.51], [2.08, 6.25, 12.51], [2.08, 6.25, 15.45], [0.0, 4.16, 15.45], [0.0, 4.16, 18.4], [2.08, 6.25, 18.4], [2.07, 6.26, 21.41], [-0.01, 4.17, 21.39], [0.01, 4.19, 24.36], [2.09, 6.28, 24.42], [0.0, 8.33, 6.68], [2.08, 10.41, 6.55], [-2.07, 2.08, 9.54], [-0.0, 8.33, 9.57], [0.0, 8.33, 12.51], [-2.08, 2.08, 12.51], [2.08, 10.41, 15.45], [0.0, 8.33, 15.45], [0.0, 8.33, 18.4], [2.08, 10.41, 18.4], [2.07, 10.41, 21.42], [-0.02, 8.33, 21.4], [-0.04, 8.33, 24.38], [2.07, 10.43, 24.45], [1.96, 9.38, 47.26], [0.22, 8.88, 45.32], [-1.57, 3.0, 45.43], [-0.09, 1.63, 44.33], [0.72, 10.79, 44.19], [2.16, 9.41, 43.07], [0.42, 3.56, 43.12], [-1.46, 3.0, 41.02], [0.21, 8.83, 41.02], [0.76, 10.77, 38.93], [-0.07, 1.61, 38.93], [0.48, 3.55, 37.73], [2.15, 9.38, 37.73], [-1.46, 2.99, 36.52], [0.21, 8.83, 36.52], [-0.07, 1.61, 34.43], [0.76, 10.77, 34.43], [2.12, 9.35, 32.38], [-1.11, 10.22, 32.31], [0.22, 8.8, 31.03], [-1.42, 2.97, 31.23], [-0.09, 1.54, 29.99], [0.9, 10.76, 29.86], [2.36, 9.37, 28.11], [2.8, 6.05, 47.26], [1.05, 5.54, 45.32], [3.43, 8.0, 45.43], [-3.42, 14.96, 44.33], [1.55, 7.46, 44.19], [2.99, 6.08, 43.07], [-7.07, 8.56, 43.12], [3.54, 7.99, 41.02], [1.04, 5.49, 41.02], [1.59, 7.44, 38.93], [-3.4, 14.94, 38.93], [-7.01, 8.55, 37.73], [2.98, 6.05, 37.73], [3.54, 7.99, 36.52], [1.04, 5.49, 36.52], [-3.4, 14.94, 34.43], [1.59, 7.44, 34.43], [2.96, 6.02, 32.38], [-0.28, 6.88, 32.31], [1.06, 5.46, 31.03], [3.58, 7.97, 31.23], [-3.42, 14.87, 30.0], [1.73, 7.43, 29.86], [-5.15, 14.37, 28.11], [-4.7, 11.05, 47.26], [-6.44, 10.54, 45.32], [-4.07, 13.0, 45.43], [-2.58, 11.63, 44.33], [-5.94, 12.45, 44.19], [-4.51, 11.07, 43.07], [-2.08, 13.56, 43.12], [-3.96, 12.99, 41.02], [-6.46, 10.49, 41.02], [-5.9, 12.44, 38.93], [-2.57, 11.61, 38.93], [-2.01, 13.55, 37.73], [-4.51, 11.05, 37.73], [-3.96, 12.99, 36.52], [-6.46, 10.49, 36.52], [-2.57, 11.6, 34.43], [-5.9, 12.44, 34.43], [-4.54, 11.02, 32.38], [0.55, 3.55, 32.31], [-6.44, 10.46, 31.02], [-3.92, 12.96, 31.23], [-2.59, 11.54, 29.99], [-5.77, 12.43, 29.86], [-4.3, 11.03, 28.11], [-3.87, 7.72, 47.26], [-5.61, 7.21, 45.32], [-3.23, 9.67, 45.43], [-1.75, 8.3, 44.33], [-5.11, 9.12, 44.19], [-3.68, 7.74, 43.07], [-1.24, 10.22, 43.12], [-3.13, 9.66, 41.02], [-5.62, 7.16, 41.02], [-5.07, 9.11, 38.93], [-1.74, 8.27, 38.93], [-1.18, 10.22, 37.73], [-3.68, 7.72, 37.73], [-3.12, 9.66, 36.52], [-5.62, 7.16, 36.52], [-1.74, 8.27, 34.43], [-5.07, 9.1, 34.43], [-3.71, 7.69, 32.38], [-6.94, 8.55, 32.31], [-5.61, 7.13, 31.02], [-3.09, 9.63, 31.23], [-1.76, 8.21, 29.99], [-4.93, 9.1, 29.86], [-3.45, 7.7, 28.11], [-3.04, 4.38, 47.26], [-0.61, 12.21, 45.32], [-2.4, 6.34, 45.43], [-0.92, 4.97, 44.33], [-4.28, 5.79, 44.19], [-2.84, 4.41, 43.07], [-0.41, 6.89, 43.12], [-2.29, 6.33, 41.02], [-0.63, 12.16, 41.02], [-4.24, 5.77, 38.93], [-0.91, 4.94, 38.93], [-0.35, 6.88, 37.73], [-2.85, 4.38, 37.73], [-2.29, 6.33, 36.52], [-0.62, 12.16, 36.52], [-0.9, 4.94, 34.43], [-4.24, 5.77, 34.43], [-2.88, 4.36, 32.38], [-1.94, 13.55, 32.31], [-0.61, 12.13, 31.02], [-2.25, 6.3, 31.23], [-0.92, 4.88, 29.99], [-4.09, 5.76, 29.85], [-2.61, 4.38, 28.11]], "largest_force_eV_per_A": 0.048}, "notes_on_the_results": {"warnings": ["In the slab of RbSmO₂, the elements' potentials have shifted from the bulk's by amounts that differ by 0.42 eV, and their mean places its edges.", "Alone, the slab of RbSmO₂ has states deep in its gap, as a face that isn't fully reconstructed does. Its bare levels, the dipole and the work may therefore be far from a real surface's, and so may the line-up where the crystals hardly bond."]}, "run_times": ["structure search with the learned potential PET-MAD and D3 (204 atoms): 249 s on 16 vCPUs (AMD EPYC).", "r²SCAN+rVV10 potentials and edges of a bulk crystal in our DFT code, 2 runs (2 to 4 atoms): 4 to 6 s each on 16 vCPUs (AMD EPYC, Intel Xeon).", "HSE06 band edges of a bulk crystal in our DFT code (2 atoms): 5 s on 16 vCPUs (AMD EPYC).", "HSE06 band edges of a bulk crystal in our DFT code (4 atoms): 40 s on 16 vCPUs (AMD EPYC).", "r²SCAN+rVV10 relaxation of a slab in our DFT code, 3 runs (84 to 204 atoms): 27 to 1,599 s each on 16 vCPUs (AMD EPYC).", "r²SCAN+rVV10 single point of a slab in our DFT code, 3 runs (84 to 204 atoms): 51 to 1,122 s each on 16 vCPUs (AMD EPYC, Intel Xeon)."]}